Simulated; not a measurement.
{"series": "A free film of a compound in the phase wurtzite (P6₃mc) with (0001) faces, 6 layers of cations thick, in a 2×2 cell, at its crystal's own lattice, with 1 × (NH2⁻ added on the polarisation's positive face and H⁺ added on its negative one) in the cell", "what_changes": "the compound", "about": "These values are gathered from the members' own records, and the series may have further members that aren't given here. A pair of members is compared in the methods that have both. The methods disagree on it if two put it in opposite orders, each by more than any stated margin, and it's otherwise too close to tell if one is within that margin. Signs are counted likewise. A percentage is null where the mean size is within the margin. Agreement between methods doesn't show that they're right.", "quantities": [{"quantity": "the film's energy over the compound's usual crystal, against free NH3 at 0 K, in meV per cation", "methods_and_checks": ["Single points, in VASP unless another code is named, on r²SCAN+rVV10 structures that the learned potential PET-MAD searched, at 0 K with static nuclei. One-shot HSE06 is HSE06's energy and levels on r²SCAN+rVV10's orbitals, without self-consistency. It hasn't been checked against measurements. A search with twice the effort, from another seed, found a lower form, by over 0.02 J/m², in 3 of 34 films with an ending or moved ions that keep their phase. The largest gain was 0.09 J/m², or 8% of their mean surface energy. The records give the forms so found, but a film with no such start may have missed as much."], "members": [{"member": "AlN", "note": "A film that we count as having left this phase is 0.66 J/m² lower in r²SCAN+rVV10. Its faces have over 11 μC/cm² of uncancelled charge. The gap of the film is closed in r²SCAN+rVV10, so electrons may have moved between its faces or into empty states. Its k-mesh is then too coarse, so its energies and the vacuum's step are unsure, and no band edge is given. A triplet of the film lies 0.50 eV lower in r²SCAN+rVV10. The values are those without spin. Any faces with which it leaves its phase are passed over, so its faces needn't be those that it has at other thicknesses. The bare film that its change counts from is only metastable, 0.69 J/m² over one that has left the phase, in r²SCAN+rVV10.", "r²SCAN+rVV10": 467.5, "r²SCAN": 442.3, "PBEsol": 416.2, "LDA": 418.2}, {"member": "GaN", "note": "A film that we count as having left this phase is 0.28 J/m² lower in r²SCAN+rVV10. Its faces have over 11 μC/cm² of uncancelled charge. The gap of the film is closed in r²SCAN+rVV10, so electrons may have moved between its faces or into empty states. Its k-mesh is then too coarse, so its energies and the vacuum's step are unsure, and no band edge is given. A triplet of the film lies 0.46 eV lower in r²SCAN+rVV10. The values are those without spin. Any faces with which it leaves its phase are passed over, so its faces needn't be those that it has at other thicknesses.", "r²SCAN+rVV10": 431.1, "r²SCAN": 398.3, "PBEsol": 372.2, "LDA": 384.8}, {"member": "ZnO", "note": "Its faces have over 11 μC/cm² of uncancelled charge. The gap of the film is closed in r²SCAN+rVV10, so electrons may have moved between its faces or into empty states. Its k-mesh is then too coarse, so its energies and the vacuum's step are unsure, and no band edge is given. The bare film that its change counts from is only metastable, 0.14 J/m² over one that has left the phase, in r²SCAN+rVV10.", "r²SCAN+rVV10": 231.9, "r²SCAN": 207.5, "PBEsol": 182.0, "LDA": 184.1}], "agreement": {"margin": 3.0, "all methods": {"on_each_member's_sign": {"agree": 3, "disagree": 0}, "on_each_pair's_order": {"agree": 3, "disagree": 0}}, "r²SCAN against r²SCAN+rVV10": {"on_each_member's_sign": {"agree": 3, "disagree": 0}, "on_each_pair's_order": {"agree": 3, "disagree": 0}, "mean_difference": -27.5, "mean_absolute_difference_as_percent_of_the_mean_size": 7.3, "mean_absolute_difference_in_changes_between_members_as_percent_of_their_mean_size": 3.6}, "PBEsol against r²SCAN+rVV10": {"on_each_member's_sign": {"agree": 3, "disagree": 0}, "on_each_pair's_order": {"agree": 3, "disagree": 0}, "mean_difference": -53.4, "mean_absolute_difference_as_percent_of_the_mean_size": 14.2, "mean_absolute_difference_in_changes_between_members_as_percent_of_their_mean_size": 3.8}, "LDA against r²SCAN+rVV10": {"on_each_member's_sign": {"agree": 3, "disagree": 0}, "on_each_pair's_order": {"agree": 3, "disagree": 0}, "mean_difference": -47.8, "mean_absolute_difference_as_percent_of_the_mean_size": 12.7, "mean_absolute_difference_in_changes_between_members_as_percent_of_their_mean_size": 1.3}}}, {"quantity": "the energy of the change from the bare film, against free NH3 at 0 K, in eV for each pair of charges", "methods_and_checks": ["Single points, in VASP unless another code is named, on r²SCAN+rVV10 structures that the learned potential PET-MAD searched, at 0 K with static nuclei. One-shot HSE06 is HSE06's energy and levels on r²SCAN+rVV10's orbitals, without self-consistency. It hasn't been checked against measurements. A search with twice the effort, from another seed, found a lower form, by over 0.02 J/m², in 3 of 34 films with an ending or moved ions that keep their phase. The largest gain was 0.09 J/m², or 8% of their mean surface energy. The records give the forms so found, but a film with no such start may have missed as much."], "members": [{"member": "AlN", "note": "A film that we count as having left this phase is 0.66 J/m² lower in r²SCAN+rVV10. Its faces have over 11 μC/cm² of uncancelled charge. The gap of the film is closed in r²SCAN+rVV10, so electrons may have moved between its faces or into empty states. Its k-mesh is then too coarse, so its energies and the vacuum's step are unsure, and no band edge is given. A triplet of the film lies 0.50 eV lower in r²SCAN+rVV10. The values are those without spin. Any faces with which it leaves its phase are passed over, so its faces needn't be those that it has at other thicknesses. The bare film that its change counts from is only metastable, 0.69 J/m² over one that has left the phase, in r²SCAN+rVV10.", "r²SCAN+rVV10": -5.43, "r²SCAN": -5.321, "PBEsol": -5.036, "LDA": -5.4}, {"member": "GaN", "note": "A film that we count as having left this phase is 0.28 J/m² lower in r²SCAN+rVV10. Its faces have over 11 μC/cm² of uncancelled charge. The gap of the film is closed in r²SCAN+rVV10, so electrons may have moved between its faces or into empty states. Its k-mesh is then too coarse, so its energies and the vacuum's step are unsure, and no band edge is given. A triplet of the film lies 0.46 eV lower in r²SCAN+rVV10. The values are those without spin. Any faces with which it leaves its phase are passed over, so its faces needn't be those that it has at other thicknesses.", "r²SCAN+rVV10": -5.031, "r²SCAN": -4.897, "PBEsol": -4.595, "LDA": -4.898}, {"member": "ZnO", "note": "Its faces have over 11 μC/cm² of uncancelled charge. The gap of the film is closed in r²SCAN+rVV10, so electrons may have moved between its faces or into empty states. Its k-mesh is then too coarse, so its energies and the vacuum's step are unsure, and no band edge is given. The bare film that its change counts from is only metastable, 0.14 J/m² over one that has left the phase, in r²SCAN+rVV10.", "r²SCAN+rVV10": -3.425, "r²SCAN": -3.375, "PBEsol": -3.106, "LDA": -3.087}], "agreement": {"margin": 0.03, "all methods": {"on_each_member's_sign": {"agree": 3, "disagree": 0}, "on_each_pair's_order": {"agree": 3, "disagree": 0}}, "r²SCAN against r²SCAN+rVV10": {"on_each_member's_sign": {"agree": 3, "disagree": 0}, "on_each_pair's_order": {"agree": 3, "disagree": 0}, "mean_difference": 0.0977, "mean_absolute_difference_as_percent_of_the_mean_size": 2.1, "mean_absolute_difference_in_changes_between_members_as_percent_of_their_mean_size": 4.2}, "PBEsol against r²SCAN+rVV10": {"on_each_member's_sign": {"agree": 3, "disagree": 0}, "on_each_pair's_order": {"agree": 3, "disagree": 0}, "mean_difference": 0.383, "mean_absolute_difference_as_percent_of_the_mean_size": 8.3, "mean_absolute_difference_in_changes_between_members_as_percent_of_their_mean_size": 5.8}, "LDA against r²SCAN+rVV10": {"on_each_member's_sign": {"agree": 3, "disagree": 0}, "on_each_pair's_order": {"agree": 3, "disagree": 0}, "mean_difference": 0.167, "mean_absolute_difference_as_percent_of_the_mean_size": 3.6, "mean_absolute_difference_in_changes_between_members_as_percent_of_their_mean_size": 15.4}}}, {"quantity": "the vacuum's level beside the polarisation's negative face, over that beside its positive one, in eV", "methods_and_checks": ["Single points, in VASP unless another code is named, on r²SCAN+rVV10 structures that the learned potential PET-MAD searched, at 0 K with static nuclei. One-shot HSE06 is HSE06's energy and levels on r²SCAN+rVV10's orbitals, without self-consistency. It hasn't been checked against measurements. A search with twice the effort, from another seed, found a lower form, by over 0.02 J/m², in 3 of 34 films with an ending or moved ions that keep their phase. The largest gain was 0.09 J/m², or 8% of their mean surface energy. The records give the forms so found, but a film with no such start may have missed as much. With hydrogen on the faces, the levels depend on which of several nearly tied arrangements is lowest. In 33 of our first 94 watered films with several forms, those within 0.1 eV of each other differed by over 0.5 eV in the vacuum's step, and by up to 1.9 eV, or 30% of an ionisation energy."], "members": [{"member": "AlN", "note": "A film that we count as having left this phase is 0.66 J/m² lower in r²SCAN+rVV10. Its faces have over 11 μC/cm² of uncancelled charge. The gap of the film is closed in r²SCAN+rVV10, so electrons may have moved between its faces or into empty states. Its k-mesh is then too coarse, so its energies and the vacuum's step are unsure, and no band edge is given. A triplet of the film lies 0.50 eV lower in r²SCAN+rVV10. The values are those without spin. Any faces with which it leaves its phase are passed over, so its faces needn't be those that it has at other thicknesses. The bare film that its change counts from is only metastable, 0.69 J/m² over one that has left the phase, in r²SCAN+rVV10.", "r²SCAN+rVV10": 2.95, "r²SCAN": 3.03, "PBEsol": 2.85, "LDA": 2.88}, {"member": "GaN", "note": "A film that we count as having left this phase is 0.28 J/m² lower in r²SCAN+rVV10. Its faces have over 11 μC/cm² of uncancelled charge. The gap of the film is closed in r²SCAN+rVV10, so electrons may have moved between its faces or into empty states. Its k-mesh is then too coarse, so its energies and the vacuum's step are unsure, and no band edge is given. A triplet of the film lies 0.46 eV lower in r²SCAN+rVV10. The values are those without spin. Any faces with which it leaves its phase are passed over, so its faces needn't be those that it has at other thicknesses.", "r²SCAN+rVV10": 2.54, "r²SCAN": 2.57, "PBEsol": 2.43, "LDA": 2.49}, {"member": "ZnO", "note": "Its faces have over 11 μC/cm² of uncancelled charge. The gap of the film is closed in r²SCAN+rVV10, so electrons may have moved between its faces or into empty states. Its k-mesh is then too coarse, so its energies and the vacuum's step are unsure, and no band edge is given. The bare film that its change counts from is only metastable, 0.14 J/m² over one that has left the phase, in r²SCAN+rVV10.", "r²SCAN+rVV10": 3.57, "r²SCAN": 3.62, "PBEsol": 3.28, "LDA": 3.36}], "agreement": {"margin": 0.05, "all methods": {"on_each_member's_sign": {"agree": 3, "disagree": 0}, "on_each_pair's_order": {"agree": 3, "disagree": 0}}, "r²SCAN against r²SCAN+rVV10": {"on_each_member's_sign": {"agree": 3, "disagree": 0}, "on_each_pair's_order": {"agree": 3, "disagree": 0}, "mean_difference": 0.0533, "mean_absolute_difference_as_percent_of_the_mean_size": 1.8, "mean_absolute_difference_in_changes_between_members_as_percent_of_their_mean_size": 4.9}, "PBEsol against r²SCAN+rVV10": {"on_each_member's_sign": {"agree": 3, "disagree": 0}, "on_each_pair's_order": {"agree": 3, "disagree": 0}, "mean_difference": -0.167, "mean_absolute_difference_as_percent_of_the_mean_size": 5.5, "mean_absolute_difference_in_changes_between_members_as_percent_of_their_mean_size": 18.4}, "LDA against r²SCAN+rVV10": {"on_each_member's_sign": {"agree": 3, "disagree": 0}, "on_each_pair's_order": {"agree": 3, "disagree": 0}, "mean_difference": -0.11, "mean_absolute_difference_as_percent_of_the_mean_size": 3.6, "mean_absolute_difference_in_changes_between_members_as_percent_of_their_mean_size": 15.5}}}, {"quantity": "the polar shift in the film's middle, as a percentage of the crystal's", "methods_and_checks": ["Single points, in VASP unless another code is named, on r²SCAN+rVV10 structures that the learned potential PET-MAD searched, at 0 K with static nuclei. One-shot HSE06 is HSE06's energy and levels on r²SCAN+rVV10's orbitals, without self-consistency. It hasn't been checked against measurements. A search with twice the effort, from another seed, found a lower form, by over 0.02 J/m², in 3 of 34 films with an ending or moved ions that keep their phase. The largest gain was 0.09 J/m², or 8% of their mean surface energy. The records give the forms so found, but a film with no such start may have missed as much. With hydrogen on the faces, the levels depend on which of several nearly tied arrangements is lowest. In 33 of our first 94 watered films with several forms, those within 0.1 eV of each other differed by over 0.5 eV in the vacuum's step, and by up to 1.9 eV, or 30% of an ionisation energy."], "members": [{"member": "AlN", "note": "A film that we count as having left this phase is 0.66 J/m² lower in r²SCAN+rVV10. Its faces have over 11 μC/cm² of uncancelled charge. The gap of the film is closed in r²SCAN+rVV10, so electrons may have moved between its faces or into empty states. Its k-mesh is then too coarse, so its energies and the vacuum's step are unsure, and no band edge is given. A triplet of the film lies 0.50 eV lower in r²SCAN+rVV10. The values are those without spin. Any faces with which it leaves its phase are passed over, so its faces needn't be those that it has at other thicknesses. The bare film that its change counts from is only metastable, 0.69 J/m² over one that has left the phase, in r²SCAN+rVV10.", "r²SCAN+rVV10": 79.0}, {"member": "GaN", "note": "A film that we count as having left this phase is 0.28 J/m² lower in r²SCAN+rVV10. Its faces have over 11 μC/cm² of uncancelled charge. The gap of the film is closed in r²SCAN+rVV10, so electrons may have moved between its faces or into empty states. Its k-mesh is then too coarse, so its energies and the vacuum's step are unsure, and no band edge is given. A triplet of the film lies 0.46 eV lower in r²SCAN+rVV10. The values are those without spin. Any faces with which it leaves its phase are passed over, so its faces needn't be those that it has at other thicknesses.", "r²SCAN+rVV10": 91.0}, {"member": "ZnO", "note": "Its faces have over 11 μC/cm² of uncancelled charge. The gap of the film is closed in r²SCAN+rVV10, so electrons may have moved between its faces or into empty states. Its k-mesh is then too coarse, so its energies and the vacuum's step are unsure, and no band edge is given. The bare film that its change counts from is only metastable, 0.14 J/m² over one that has left the phase, in r²SCAN+rVV10.", "r²SCAN+rVV10": 74.0}]}]}